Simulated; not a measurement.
{"material": "P6₃/mmc Ti₂AlN(0001) on P6₃/mmc SrAgP(0001)", "family": "metals on semiconductors and insulators", "design": {"substrate": "SrAgP", "film": "Ti2AlN", "fit": 1}, "method": "One abrupt interface between two stoichiometric slabs in vacuum, at 0 K, with the film strained to the substrate. Indices are on the axes of each space group's standard setting. Each crystal was relaxed beforehand in r²SCAN+rVV10 in VASP. The learned potential PET-MAD ranked its faces and endings, and with D3 chose the arrangement, and but for magnetic metals and some other magnets set the film's thinning and inner displacements and each slab's far face, which DFT holds as they are. r²SCAN+rVV10 in our DFT code (PAW, 480 eV, dipole correction) relaxed up to 6 Å on each side of the interface, and the same atoms of each slab alone, for up to three pairs of endings. The values are those of the pair with the highest work of separation less the cost of its two cuts, which is the potential's less what the bare slabs gain in DFT. Band edges are those of the unstrained bulk crystals in HSE06, plus any spin–orbit shift from r²SCAN in VASP, lined up by the atoms' potentials in each slab's middle, and followed to the interface along any field there.", "check_against_measurements": {"summary": "The barriers were compared with published measurements on 249 pairs, whatever face was measured and with a pair's two barriers related by its measured gap, and were 0.45 eV off for electrons and 0.53 for holes (root mean square), with the largest misses on wide gaps. Their differences between two substrates under one metal beat predicting none, though for electrons only narrowly without the gaps of over 5 eV, but those between two metals on one substrate didn't: they were 0.44 eV off against 0.38, though 70% of those measured at 0.2 eV or more had the right sign. The works were compared with those of 62 pairs, mostly from liquid drops on ceramics or glass and then raised by 28% (the median by which the solid metals' calculated surface energies exceed their liquids' measured surface tensions), and were 0.76 J/m² too high on average, most of all on nitrides, SiC and diamond, and their differences were worse than predicting none (1.04 against 0.54 J/m²). The dipole is unchecked. Where two metals' barriers were calculated to differ by 0.65 eV or more, the measured difference was typically a third of that, so a ranking of metals is the calculation's, and may not hold in real contacts. The 25 electron barriers that were calculated at 0.6 eV or less, with 1.5 eV or more for holes, were 0.5 eV too low on average. About a fifth of the library was added after this comparison: most of its magnets, ordered alloys and semimetals, every crystal of over 24 atoms, and those with Pr, Nd or a noble gas. Eleven electron barriers with those metals, seven of them Cr's, were then 0.77 eV off, or 0.43 without Cr on BN, which was 2.2 eV too low. Three more were stopped unfinished.", "properties": {"electron barrier": {"bar": "missed, with an error in a change of substrate of 0.63 eV, against a bar of 0.40 and 1.31 for predicting no change", "least_change_taken_as_resolved": "0.65 eV"}, "hole barrier": {"bar": "missed, with an error in a change of substrate of 0.80 eV, against a bar of 0.40 and 1.71 for predicting no change", "least_change_taken_as_resolved": "0.8 eV"}}, "failed": {"a barrier's change between two metals on one substrate": "an error of 0.44 eV, against a bar of 0.40 and 0.38 for predicting no change", "work of separation": "an error in a change of 1.04 J/m², against a bar of 0.45 and 0.54 for predicting no change"}}, "known_limit": "Against measurements of liquid metals on crystals with a gap, this method's works of separation did worse than predicting no change. They are those of ideal, clean faces, and can be many times the measured ones, above all on diamond, SiC and nitrides.", "warnings": ["Nothing tests how far the two crystals would react in time, or whether this interface could be grown. Other faces, endings or oxygen contents can give very different values."], "caution": "Some of these results are doubtful; see the notes after them.", "substrate": {"formula": "SrAgP", "space_group": "P6_3/mmc", "lattice_lengths_A": [4.394, 4.394, 8.251], "face": "(0001)", "cells_in_the_ending": 2, "outer_planes_before_relaxing": "AgP, Sr₂ at 2.1 Å", "on_the_relaxed_bare_face": "each element's outermost atom lies at a depth of 0.0 Å for Ag, 0.6 Å for P and 2.3 Å for Sr", "hse06_gap_eV": 0.94, "r2scan_rvv10_gap_without_spin_orbit_coupling_eV": 0.6, "spin_orbit_coupling_included": true, "bare_ionisation_energy_eV": 4.58, "bare_electron_affinity_eV": 3.63}, "film": {"formula": "Ti2AlN", "space_group": "P6_3/mmc", "lattice_lengths_A": [2.975, 2.975, 13.605], "face": "(0001)", "cells_in_the_ending": 1, "outer_planes_before_relaxing": "Ti, N at 1.2 Å, Ti at 2.3 Å", "on_the_relaxed_bare_face": "each element's outermost atom lies at a depth of 0.0 Å for Ti, 1.2 Å for N and 4.6 Å for Al", "note": "The lattice lengths are the unstrained crystal's, and the bare levels the strained film's.", "bare_work_function_eV": 4.88}, "fit": "9 cells of Ti₂AlN(0001) on 4 of SrAgP(0001), with [2-1-10] along [11-20], in 66.9 Å² and 144 atoms; the film is strained by −1.5% and −1.5% in the plane and +1.0% along its normal", "values": {"electron_barrier_eV": 0.63, "hole_barrier_eV": 0.31, "work_of_separation_J_per_m2": 3.02, "shortest_distance_across_A": 2.43, "interface_dipole_eV": 0.61}, "standard_errors": {}, "definitions": {"electron_barrier_eV": "The substrate's conduction edge less the Fermi level.", "hole_barrier_eV": "The Fermi level less the substrate's valence edge.", "work_of_separation_J_per_m2": "The energy to part the interface into two relaxed slabs, with the film still strained.", "shortest_distance_across_A": "The shortest distance between an atom of the substrate and one of the film.", "interface_dipole_eV": "How far joining raises the film's levels against the substrate's, from where a common vacuum level puts them."}, "search": ["the learned potential PET-MAD, with D3's dispersion, relaxed 64 placings of 4 pairs of endings, and has a work of separation of 3.31 J/m² for this one", "SrAgP(0001) is made neutral by a partly filled outer plane, and ends, before relaxing and in 2 cells of its face, in AgP, Sr₂ at 2.1 Å", "Ti₂AlN ends, before relaxing and in one cell of its face, in Ti, N at 1.2 Å, Ti at 2.3 Å"], "other_endings": ["in the same DFT with Ti₂AlN ending in Al, Ti at 2.2 Å, which ranks 1.22 J/m² behind: electron barrier 0.85 eV, hole barrier 0.10 eV, dipole −0.44 eV and work of separation 1.80 J/m², with a bare work function of 4.04 eV for Ti₂AlN and Al–P nearest across (its joined cell's furthest atom, of Ag, moved 3.77 Å; less sure, for charge in r²SCAN's own bands, a rearranged joined cell and the start of a reaction or of mixing)"], "bonding": "shortest distance across 2.43 Å (Ti–P, the film's atom first); contacts within 1.17 times their covalent radii and 0.7 Å of both atoms' shortest: Ti–P 9.0 per nm² at 2.43–2.51 Å, Ti–Ag 9.0 per nm² at 2.66–2.99 Å, Ti–Sr 3.0 per nm² at 3.61 Å", "structure": {"cell_A": [[-8.788, 0.0, 0.0], [4.394, -7.611, 0.0], [0.0, 0.0, 51.2]], "symbols": "Ag P Sr Sr Ag P Ag P Sr Sr Ag P Ag P Sr Sr Ag P Ag P Sr Sr Ag P Ag P Sr Sr Ag P Ag P Sr Sr Ag P Ag P Sr Sr Ag P Ag P Sr Sr Ag P Ag P Sr Sr Ag P Ag P Sr Sr Ag P Ag P Sr Sr Ag P Ag P Sr Sr Ag P Al Ti N Ti Al Ti N Ti Al Ti N Ti Al Ti N Ti Al Ti N Ti Al Ti N Ti Al Ti N Ti Al Ti N Ti Al Ti N Ti Al Ti N Ti Al Ti N Ti Al Ti N Ti Al Ti N Ti Al Ti N Ti Al Ti N Ti Al Ti N Ti Al Ti N Ti Al Ti N Ti", "substrate_atoms": 72, "positions_from_the_learned_potential_A": [[-1.81, -1.05, 6.77], [-0.06, -2.57, 7.39], [2.1, -3.86, 9.08], [-2.1, -3.75, 9.18], [0.03, -2.52, 11.19], [-2.21, -1.27, 11.24], [-2.21, -6.35, 11.1], [-4.38, -5.06, 11.14], [-6.59, -3.81, 13.23], [-2.2, -3.81, 13.23], [-2.2, -1.27, 15.29], [0.0, -2.54, 15.29], [-4.39, -5.07, 15.29], [-2.2, -6.34, 15.29], [-6.59, -3.81, 17.35], [-2.2, -3.81, 17.35], [0.0, -2.54, 19.42], [-2.2, -1.27, 19.42], [-2.2, -6.34, 19.42], [-4.39, -5.07, 19.42], [-6.59, -3.81, 21.48], [-2.2, -3.81, 21.48], [-2.2, -1.27, 23.54], [0.0, -2.54, 23.54], [-4.39, -5.07, 23.54], [-2.2, -6.34, 23.54], [-6.59, -3.81, 25.6], [-2.2, -3.81, 25.6], [0.08, -2.56, 27.56], [-2.22, -1.28, 27.44], [-2.23, -6.36, 27.95], [-4.38, -5.09, 27.9], [-6.46, -3.74, 29.76], [-1.92, -3.66, 29.66], [-3.91, -5.51, 30.74], [0.21, -4.95, 31.33], [0.38, -4.85, 6.77], [2.13, -6.38, 7.39], [-0.1, -0.06, 9.08], [0.1, -7.55, 9.18], [2.22, -6.33, 11.19], [-0.01, -5.08, 11.24], [-4.41, -2.55, 11.1], [-6.57, -1.26, 11.14], [0.0, 0.0, 13.23], [-4.39, 0.0, 13.23], [0.0, -5.07, 15.29], [2.2, -6.34, 15.29], [-6.59, -1.27, 15.29], [-4.39, -2.54, 15.29], [0.0, 0.0, 17.35], [-4.39, 0.0, 17.35], [2.2, -6.34, 19.42], [0.0, -5.07, 19.42], [-4.39, -2.54, 19.42], [-6.59, -1.27, 19.42], [0.0, 0.0, 21.48], [-4.39, 0.0, 21.48], [0.0, -5.07, 23.54], [2.2, -6.34, 23.54], [-6.59, -1.27, 23.54], [-4.39, -2.54, 23.54], [0.0, 0.0, 25.6], [-4.39, 0.0, 25.6], [2.21, -6.26, 27.56], [-0.02, -5.08, 27.45], [-4.39, -2.53, 27.72], [-6.6, -1.24, 27.91], [-0.59, -0.32, 29.69], [0.25, -7.44, 29.66], [-6.74, -0.63, 30.74], [-4.16, -2.4, 31.2], [-4.18, -7.48, 44.43], [-2.72, -6.64, 42.19], [-7.11, -0.72, 41.0], [-4.19, -7.49, 39.83], [-2.72, -6.64, 37.61], [-4.19, -7.49, 35.38], [-7.12, -0.72, 34.23], [-2.73, -6.65, 33.05], [1.68, -7.48, 44.43], [3.14, -6.64, 42.19], [-1.26, -0.72, 41.0], [1.67, -7.49, 39.83], [3.14, -6.64, 37.61], [1.68, -7.5, 35.38], [-1.24, -0.71, 34.21], [3.14, -6.64, 33.02], [-1.25, -7.48, 44.43], [0.21, -6.64, 42.19], [-4.19, -0.72, 41.0], [-1.26, -7.49, 39.83], [0.21, -6.64, 37.61], [-1.26, -7.49, 35.39], [-4.18, -0.75, 34.21], [0.21, -6.64, 33.1], [-5.64, -4.95, 44.43], [-4.18, -4.1, 42.19], [-4.19, -5.8, 41.0], [-5.65, -4.95, 39.83], [-4.19, -4.1, 37.61], [-5.65, -4.96, 35.39], [-4.19, -5.8, 34.23], [-4.19, -4.1, 33.04], [0.22, -4.95, 44.43], [1.67, -4.1, 42.19], [1.67, -5.8, 41.0], [0.21, -4.95, 39.83], [1.67, -4.1, 37.61], [0.2, -4.96, 35.41], [1.67, -5.8, 34.22], [1.66, -4.11, 33.11], [-2.71, -4.95, 44.43], [-1.25, -4.1, 42.19], [-1.26, -5.8, 41.0], [-2.72, -4.95, 39.83], [-1.26, -4.1, 37.61], [-2.73, -4.95, 35.39], [-1.26, -5.8, 34.22], [-1.26, -4.11, 33.1], [-7.11, -2.41, 44.43], [-5.65, -1.57, 42.19], [-5.65, -3.26, 41.0], [-7.12, -2.41, 39.83], [-5.65, -1.57, 37.61], [-7.12, -2.41, 35.39], [-5.63, -3.25, 34.24], [-5.65, -1.58, 33.04], [-1.25, -2.41, 44.43], [0.21, -1.57, 42.19], [0.21, -3.26, 41.0], [-1.26, -2.41, 39.83], [0.21, -1.57, 37.61], [-1.26, -2.4, 35.38], [0.2, -3.26, 34.22], [0.21, -1.57, 33.02], [-4.18, -2.41, 44.43], [-2.72, -1.57, 42.19], [-2.72, -3.26, 41.0], [-4.19, -2.41, 39.83], [-2.72, -1.57, 37.61], [-4.18, -2.41, 35.39], [-2.74, -3.24, 34.21], [-2.69, -1.55, 32.97]], "relaxed_positions_A": [[-1.81, -1.05, 6.77], [-0.06, -2.57, 7.39], [2.1, -3.86, 9.08], [-2.1, -3.75, 9.18], [0.03, -2.52, 11.19], [-2.21, -1.27, 11.24], [-2.21, -6.35, 11.1], [-4.38, -5.06, 11.14], [-6.59, -3.81, 13.23], [-2.2, -3.81, 13.23], [-2.2, -1.27, 15.29], [0.0, -2.54, 15.29], [-4.39, -5.07, 15.29], [-2.2, -6.34, 15.29], [-6.59, -3.81, 17.35], [-2.2, -3.81, 17.35], [0.0, -2.54, 19.42], [-2.2, -1.27, 19.42], [-2.2, -6.34, 19.42], [-4.39, -5.07, 19.42], [-6.59, -3.81, 21.48], [-2.2, -3.81, 21.48], [-2.2, -1.27, 23.54], [0.0, -2.54, 23.54], [-4.39, -5.07, 23.54], [-2.2, -6.34, 23.54], [-6.59, -3.81, 25.6], [-2.2, -3.81, 25.6], [0.06, -2.56, 27.59], [-2.22, -1.28, 27.47], [-2.25, -6.38, 27.86], [-4.38, -5.1, 27.87], [-6.46, -3.73, 29.75], [-1.99, -3.72, 29.65], [-4.01, -5.49, 30.86], [0.18, -4.94, 31.31], [0.38, -4.85, 6.77], [2.13, -6.38, 7.39], [-0.1, -0.06, 9.08], [0.1, -7.55, 9.18], [2.22, -6.33, 11.19], [-0.01, -5.08, 11.24], [-4.41, -2.55, 11.1], [-6.57, -1.26, 11.14], [0.0, 0.0, 13.23], [-4.39, 0.0, 13.23], [0.0, -5.07, 15.29], [2.2, -6.34, 15.29], [-6.59, -1.27, 15.29], [-4.39, -2.54, 15.29], [0.0, 0.0, 17.35], [-4.39, 0.0, 17.35], [2.2, -6.34, 19.42], [0.0, -5.07, 19.42], [-4.39, -2.54, 19.42], [-6.59, -1.27, 19.42], [0.0, 0.0, 21.48], [-4.39, 0.0, 21.48], [0.0, -5.07, 23.54], [2.2, -6.34, 23.54], [-6.59, -1.27, 23.54], [-4.39, -2.54, 23.54], [0.0, 0.0, 25.6], [-4.39, 0.0, 25.6], [2.21, -6.28, 27.58], [-0.02, -5.09, 27.44], [-4.39, -2.53, 27.72], [-6.61, -1.25, 27.88], [-0.61, -0.35, 29.81], [0.19, -7.45, 29.66], [-6.76, -0.72, 30.85], [-4.15, -2.4, 31.25], [-4.15, -7.47, 44.5], [-2.69, -6.63, 42.26], [-7.09, -0.71, 41.08], [-4.16, -7.48, 39.9], [-2.7, -6.63, 37.68], [-4.16, -7.47, 35.45], [-7.1, -0.71, 34.27], [-2.71, -6.64, 33.09], [1.71, -7.47, 44.5], [3.17, -6.63, 42.26], [-1.23, -0.71, 41.08], [1.7, -7.48, 39.9], [3.16, -6.63, 37.68], [1.7, -7.48, 35.43], [-1.22, -0.7, 34.26], [3.18, -6.64, 33.11], [-1.22, -7.47, 44.5], [0.24, -6.63, 42.26], [-4.16, -0.71, 41.08], [-1.23, -7.48, 39.9], [0.23, -6.63, 37.68], [-1.24, -7.47, 35.43], [-4.15, -0.73, 34.24], [0.24, -6.63, 33.09], [-5.61, -4.93, 44.5], [-4.16, -4.09, 42.26], [-4.16, -5.78, 41.08], [-5.62, -4.94, 39.9], [-4.16, -4.09, 37.68], [-5.63, -4.94, 35.44], [-4.16, -5.79, 34.27], [-4.16, -4.08, 33.11], [0.24, -4.93, 44.5], [1.7, -4.09, 42.26], [1.7, -5.78, 41.08], [0.24, -4.94, 39.9], [1.7, -4.09, 37.68], [0.23, -4.94, 35.43], [1.7, -5.79, 34.24], [1.69, -4.11, 33.1], [-2.68, -4.93, 44.5], [-1.23, -4.09, 42.26], [-1.23, -5.78, 41.08], [-2.69, -4.94, 39.9], [-1.23, -4.09, 37.68], [-2.7, -4.94, 35.44], [-1.23, -5.79, 34.23], [-1.23, -4.09, 33.1], [-7.08, -2.4, 44.5], [-5.62, -1.56, 42.26], [-5.62, -3.25, 41.08], [-7.09, -2.4, 39.9], [-5.62, -1.56, 37.68], [-7.1, -2.4, 35.44], [-5.62, -3.24, 34.26], [-5.62, -1.56, 33.11], [-1.22, -2.4, 44.5], [0.24, -1.56, 42.26], [0.24, -3.25, 41.08], [-1.23, -2.4, 39.9], [0.23, -1.56, 37.68], [-1.23, -2.4, 35.43], [0.23, -3.25, 34.24], [0.24, -1.54, 33.1], [-4.15, -2.4, 44.5], [-2.69, -1.56, 42.26], [-2.69, -3.25, 41.08], [-4.16, -2.4, 39.9], [-2.7, -1.56, 37.68], [-4.16, -2.4, 35.43], [-2.71, -3.23, 34.25], [-2.67, -1.54, 33.05]], "largest_force_eV_per_A": 0.043}, "notes_on_the_results": {"warnings": ["SrAgP's bare levels, and so the dipole, are those of its partly filled plane, and may be far from a real surface's. So may the line-up, where the crystals hardly bond.", "The joined cell has rearranged, moving an atom of P in SrAgP by 2.8 Å, and another search could end elsewhere.", "The crystals have begun to react or mix, and the values include that. These atoms have lost at least half of their shortest bonds to their own crystal, and are bonded to the other: 1 P of SrAgP (from Ag to Ti)."]}, "run_times": ["structure search with the learned potential PET-MAD and D3 (144 atoms): 154 s on 16 vCPUs (Intel Xeon).", "r²SCAN+rVV10 potentials and edges of a bulk crystal in our DFT code (6 atoms): 4 s on 16 vCPUs (AMD EPYC).", "HSE06 band edges of a bulk crystal in our DFT code (6 atoms): 20 s on 16 vCPUs (Intel Xeon).", "r²SCAN+rVV10 relaxation of a slab in our DFT code, 5 runs (72 to 144 atoms): 52 to 249 s each on 16 vCPUs (AMD EPYC, Intel Xeon).", "r²SCAN+rVV10 single point of a slab in our DFT code, 5 runs (72 to 144 atoms): 35 to 1,265 s each on 16 vCPUs (AMD EPYC, Intel Xeon)."]}